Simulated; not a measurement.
{"formula": "GdHPo", "space_group": "P-6m2", "property": "band gap", "method": {"name": "HSE06, without phonons or spin–orbit coupling, but for the values that name the coupling", "program": "dft", "known_error": "We have no test against measurement on compounds of Po or At, and in our tests on 56 of Tl, Pb or Bi, HSE06 without spin–orbit coupling missed the measured gap by 0.5 eV on average, and was usually too wide."}, "notes": ["Whether the gap is direct is judged in the zone of the magnetic cell, which is twice as large as the crystal's primitive cell and folds its bands.", "That is with the moments along c, and is only an estimate, since a magnet's band edges may be other states in the two methods.", "The remaining notes are on the crystal's structure and ground state.", "Nearly all the compounds of Po from which the hull is built are copies of like elements' compounds, so a missing competing phase is likelier than usual.", "r²SCAN can choose the wrong magnetic order, or give one to a crystal that really has none."], "values": {"band_gap_eV": 2.15, "gap_type": "direct", "least_direct_gap_eV": 2.15, "band_gap_with_spin_orbit_eV": 1.55}, "structure": {"cell": {"a": 4.104, "c": 4.398}, "sites": [["Gd", "1a", 0, 0, 0], ["H", "1c", "1/3", "2/3", 0], ["Po", "1f", "2/3", "1/3", 0.5]], "relaxed_in": "r²SCAN", "starting_structure": "a guess, made by putting other elements into another crystal's structure, with its cell estimated from like compounds, by learned potentials and a fit to DFT's volumes"}, "ground_state": {"method": "r²SCAN", "program": "dft", "energy_above_hull_meV_per_atom": 0, "band_gap_eV": 1.84, "band_gap_with_spin_orbit_eV": 1.24, "magnetic_order": "antiferromagnetic"}, "notes_on_the_results": {"notes": ["The gap with spin–orbit coupling is HSE06's, less the 0.60 eV that the coupling takes from the gap in r²SCAN on this structure."]}, "run_times": {"this_property": ["HSE06 single point with band energies (6 atoms, 75 k-points, bands at 8 k-points, spin-polarised): 52 s on 16 vCPUs (Intel Xeon).", "PBEsol+U single point (6 atoms, 32 k-points, spin-polarised): 9 s on 4 vCPUs (Intel Xeon).", "HSE06 single point (6 atoms, 75 k-points, spin-polarised): 21 s on 16 vCPUs (Intel Xeon).", "Together these used 20 vCPU-minutes."]}}